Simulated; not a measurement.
{"material": "Im-3m Fe(110) on R3m GeTe(11-20)", "family": "metals on semiconductors and insulators", "design": {"substrate": "GeTe", "film": "Fe", "fit": 1}, "method": "One abrupt interface between two stoichiometric slabs in vacuum, at 0 K, with the film strained to the substrate. Indices are on the axes of each space group's standard setting. Each crystal was relaxed beforehand in r²SCAN+rVV10 in VASP. The learned potential PET-MAD ranked its faces and endings, and with D3 chose the arrangement, and but for magnetic metals and some other magnets set the film's thinning and inner displacements and each slab's far face, which DFT holds as they are. r²SCAN+rVV10 in our DFT code (PAW, 480 eV, dipole correction) relaxed up to 6 Å on each side of the interface, and the same atoms of each slab alone, for up to three pairs of endings. The values are those of the pair with the highest work of separation less the cost of its two cuts, which is the potential's less what the bare slabs gain in DFT. Band edges are those of the unstrained bulk crystals in HSE06, plus any spin–orbit shift, lined up by the atoms' potentials in each slab's middle, and followed to the interface along any field there. The spin–orbit shifts of GeTe are HSE06's own, on that build. They're how far the whole zone's edges move, against the mean potential, when the coupling is turned on.", "check_against_measurements": {"summary": "The barriers were compared with published measurements on 249 pairs, whatever face was measured and with a pair's two barriers related by its measured gap, and were 0.45 eV off for electrons and 0.53 for holes (root mean square), with the largest misses on wide gaps. Their differences between two substrates under one metal beat predicting none, though for electrons only narrowly without the gaps of over 5 eV, but those between two metals on one substrate didn't: they were 0.44 eV off against 0.38, though 70% of those measured at 0.2 eV or more had the right sign. The works were compared with those of 62 pairs, mostly from liquid drops on ceramics or glass and then raised by 28% (the median by which the solid metals' calculated surface energies exceed their liquids' measured surface tensions), and were 0.76 J/m² too high on average, most of all on nitrides, SiC and diamond, and their differences were worse than predicting none (1.04 against 0.54 J/m²). The dipole is unchecked. Where two metals' barriers were calculated to differ by 0.65 eV or more, the measured difference was typically a third of that, so a ranking of metals is the calculation's, and may not hold in real contacts. The 25 electron barriers that were calculated at 0.6 eV or less, with 1.5 eV or more for holes, were 0.5 eV too low on average. About a fifth of the library was added after this comparison: most of its magnets, ordered alloys and semimetals, every crystal of over 24 atoms, and those with Pr, Nd or a noble gas. Eleven electron barriers with those metals, seven of them Cr's, were then 0.77 eV off, or 0.43 without Cr on BN, which was 2.2 eV too low. Three more were stopped unfinished.", "properties": {"electron barrier": {"bar": "missed, with an error in a change of substrate of 0.63 eV, against a bar of 0.40 and 1.31 for predicting no change", "least_change_taken_as_resolved": "0.65 eV"}, "hole barrier": {"bar": "missed, with an error in a change of substrate of 0.80 eV, against a bar of 0.40 and 1.71 for predicting no change", "least_change_taken_as_resolved": "0.8 eV"}}, "failed": {"a barrier's change between two metals on one substrate": "an error of 0.44 eV, against a bar of 0.40 and 0.38 for predicting no change", "work of separation": "an error in a change of 1.04 J/m², against a bar of 0.45 and 0.54 for predicting no change"}}, "known_limit": "Against measurements of liquid metals on crystals with a gap, this method's works of separation did worse than predicting no change. They are those of ideal, clean faces, and can be many times the measured ones, above all on diamond, SiC and nitrides. Our DFT code often warns that a k-mesh, which is shifted off Γ, lacks the crystal's symmetry. For 107 bulk crystals with that warning, the HSE06 gaps were within 0.1 eV of VASP's. Its effect on the slabs is untested.", "warnings": ["Nothing tests how far the two crystals would react in time, or whether this interface could be grown. Other faces, endings or oxygen contents can give very different values."], "caution": "Some of these results are doubtful; see the notes after them.", "substrate": {"formula": "GeTe", "space_group": "R3m", "lattice_lengths_A": [4.177, 4.177, 10.751], "face": "(11-20)", "cells_in_the_ending": 1, "outer_planes_before_relaxing": "GeTe, GeTe at 2.1 Å", "on_the_relaxed_bare_face": "each element's outermost atom lies at a depth of 0.0 Å for Te and 0.3 Å for Ge", "hse06_gap_eV": 0.6, "r2scan_rvv10_gap_without_spin_orbit_coupling_eV": 0.55, "spin_orbit_coupling_included": true, "bare_ionisation_energy_eV": 4.63, "bare_electron_affinity_eV": 4.03}, "film": {"formula": "Fe", "space_group": "Im-3m", "lattice_lengths_A": [2.855, 2.855, 2.855], "face": "(110)", "cells_in_the_ending": 1, "outer_planes_before_relaxing": "Fe, Fe at 2.0 Å", "note": "The lattice lengths are the unstrained crystal's, and the bare levels the strained film's.", "bare_work_function_eV": 5.02}, "fit": "9 cells of Fe(110) on 2 of GeTe(11-20), with [1-11] along [1-100], in 51.9 Å² and 98 atoms; the film is strained by +2.5% and −2.5% in the plane and +0.0% along its normal", "values": {"electron_barrier_eV": 0.72, "hole_barrier_eV": -0.12, "work_of_separation_J_per_m2": 2.27, "shortest_distance_across_A": 2.35, "interface_dipole_eV": 0.26}, "standard_errors": {"electron_barrier_eV": 0.2, "hole_barrier_eV": 0.2, "interface_dipole_eV": 0.2}, "definitions": {"electron_barrier_eV": "The substrate's conduction edge less the Fermi level.", "hole_barrier_eV": "The Fermi level less the substrate's valence edge.", "work_of_separation_J_per_m2": "The energy to part the interface into two relaxed slabs, with the film still strained.", "shortest_distance_across_A": "The shortest distance between an atom of the substrate and one of the film.", "interface_dipole_eV": "How far joining raises the film's levels against the substrate's, from where a common vacuum level puts them.", "standard_errors": "Rough allowances for tied endings, a field in a slab, charge in r²SCAN's bands or a semimetal's gap on the k-mesh. They aren't statistical, and leave out the method's own error."}, "search": ["the learned potential PET-MAD, with D3's dispersion, relaxed 32 placings, and has a work of separation of 2.91 J/m² for this one", "GeTe ends, before relaxing and in one cell of its face, in GeTe, GeTe at 2.1 Å", "the potential has no spin, and was given Cr in place of Fe", "in the search, ferromagnetic Fe kept its bulk's structure throughout"], "other_endings": [], "bonding": "shortest distance across 2.35 Å (Fe–Ge, the film's atom first); contacts within 1.17 times their covalent radii and 0.7 Å of both atoms' shortest: Fe–Ge 13.5 per nm² at 2.35–2.63 Å, Fe–Te 15.4 per nm² at 2.55–3.04 Å", "structure": {"cell_A": [[-4.039, 6.002, 0.0], [-4.6, -6.002, 0.0], [0.0, 0.0, 48.0]], "symbols": "Ge Te Ge Te Ge Te Ge Te Ge Te Ge Te Ge Te Ge Te Ge Te Ge Te Ge Te Ge Te Ge Te Ge Te Ge Te Ge Te Ge Te Ge Te Ge Te Ge Te Ge Te Ge Te Fe Fe Fe Fe Fe Fe Fe Fe Fe Fe Fe Fe Fe Fe Fe Fe Fe Fe Fe Fe Fe Fe Fe Fe Fe Fe Fe Fe Fe Fe Fe Fe Fe Fe Fe Fe Fe Fe Fe Fe Fe Fe Fe Fe Fe Fe Fe Fe Fe Fe Fe Fe Fe Fe", "substrate_atoms": 44, "positions_from_the_learned_potential_A": [[-4.62, 0.07, 7.55], [-4.82, -3.24, 7.28], [-2.24, 2.94, 9.16], [-6.84, -0.22, 9.36], [-4.41, 0.08, 11.63], [-4.78, -3.21, 11.55], [-2.04, 2.99, 13.61], [-6.79, -0.21, 13.61], [-4.34, -0.01, 15.7], [-4.77, -3.21, 15.7], [-2.04, 2.99, 17.79], [-6.79, -0.21, 17.79], [-4.34, -0.01, 19.88], [-4.77, -3.21, 19.88], [-2.04, 2.99, 21.97], [-6.79, -0.21, 21.97], [-4.59, -0.09, 24.2], [-4.77, -3.22, 24.13], [-2.64, 3.3, 26.59], [-6.79, -0.13, 26.03], [-3.0, -0.58, 28.71], [-4.83, -3.13, 28.48], [-0.3, 0.07, 7.55], [-4.53, 2.76, 7.28], [-2.52, -3.07, 9.16], [-2.52, -0.22, 9.36], [-0.09, 0.08, 11.63], [-4.5, 2.79, 11.55], [-2.32, -3.01, 13.61], [-2.47, -0.21, 13.61], [-0.02, -0.01, 15.7], [-4.49, 2.79, 15.7], [-2.32, -3.01, 17.79], [-2.47, -0.21, 17.79], [-0.02, -0.01, 19.88], [-4.49, 2.79, 19.88], [-2.32, -3.01, 21.97], [-2.47, -0.21, 21.97], [-0.06, 0.0, 24.06], [-4.54, 2.76, 24.19], [-2.61, -2.98, 25.98], [-2.47, -0.23, 26.12], [-3.66, 4.33, 28.7], [-5.09, 1.65, 28.51], [-0.99, 0.21, 40.72], [-1.53, -1.12, 38.7], [-0.99, 0.21, 36.68], [-1.53, -1.12, 34.66], [-0.99, 0.21, 32.64], [-1.53, -1.12, 30.62], [-2.33, 2.21, 40.72], [-2.88, 0.88, 38.7], [-2.33, 2.21, 36.68], [-2.88, 0.88, 34.66], [-2.33, 2.21, 32.64], [-2.88, 0.88, 30.62], [-3.68, 4.21, 40.72], [-4.22, 2.88, 38.7], [-3.68, 4.21, 36.68], [-4.22, 2.88, 34.66], [-3.68, 4.21, 32.64], [-4.22, 2.88, 30.62], [-4.5, -3.12, 40.72], [-5.05, -4.46, 38.7], [-4.5, -3.12, 36.68], [-5.05, -4.46, 34.66], [-4.5, -3.12, 32.64], [-5.05, -4.46, 30.62], [-5.85, -1.12, 40.72], [-6.39, -2.45, 38.7], [-5.85, -1.12, 36.68], [-6.39, -2.45, 34.66], [-5.85, -1.12, 32.64], [-6.39, -2.45, 30.62], [-7.2, 0.88, 40.72], [-7.74, -0.45, 38.7], [-7.2, 0.88, 36.68], [-7.74, -0.45, 34.66], [-7.2, 0.88, 32.64], [-7.74, -0.45, 30.62], [-2.07, -2.45, 40.72], [-6.65, 2.21, 38.7], [-2.07, -2.45, 36.68], [-6.65, 2.21, 34.66], [-2.07, -2.45, 32.64], [-6.65, 2.21, 30.62], [-3.42, -0.45, 40.72], [-3.96, -1.79, 38.7], [-3.42, -0.45, 36.68], [-3.96, -1.79, 34.66], [-3.42, -0.45, 32.64], [-3.96, -1.79, 30.62], [-4.77, 1.55, 40.72], [-5.31, 0.21, 38.7], [-4.77, 1.55, 36.68], [-5.31, 0.21, 34.66], [-4.77, 1.55, 32.64], [-5.31, 0.21, 30.62]], "relaxed_positions_A": [[-4.62, 0.07, 7.55], [-4.82, -3.24, 7.28], [-2.24, 2.94, 9.16], [-6.84, -0.22, 9.36], [-4.41, 0.08, 11.63], [-4.78, -3.21, 11.55], [-2.04, 2.99, 13.61], [-6.79, -0.21, 13.61], [-4.34, -0.01, 15.7], [-4.77, -3.21, 15.7], [-2.04, 2.99, 17.79], [-6.79, -0.21, 17.79], [-4.34, -0.01, 19.88], [-4.77, -3.21, 19.88], [-2.04, 2.99, 21.97], [-6.79, -0.21, 21.97], [-4.57, -0.08, 24.2], [-4.8, -3.21, 24.16], [-2.58, 3.34, 26.67], [-6.77, -0.11, 26.04], [-3.04, -0.64, 28.74], [-4.81, -3.16, 28.46], [-0.3, 0.07, 7.55], [-4.53, 2.76, 7.28], [-2.52, -3.07, 9.16], [-2.52, -0.22, 9.36], [-0.09, 0.08, 11.63], [-4.5, 2.79, 11.55], [-2.32, -3.01, 13.61], [-2.47, -0.21, 13.61], [-0.02, -0.01, 15.7], [-4.49, 2.79, 15.7], [-2.32, -3.01, 17.79], [-2.47, -0.21, 17.79], [-0.02, -0.01, 19.88], [-4.49, 2.79, 19.88], [-2.32, -3.01, 21.97], [-2.47, -0.21, 21.97], [-0.03, -0.01, 24.07], [-4.52, 2.79, 24.14], [-2.58, -3.0, 25.89], [-2.47, -0.27, 26.14], [-3.68, 4.35, 28.81], [-4.96, 1.66, 28.57], [-1.0, 0.21, 40.67], [-1.55, -1.12, 38.65], [-1.0, 0.21, 36.63], [-1.55, -1.13, 34.62], [-1.01, 0.21, 32.62], [-1.49, -1.04, 30.53], [-2.35, 2.21, 40.67], [-2.89, 0.88, 38.65], [-2.35, 2.21, 36.63], [-2.9, 0.87, 34.62], [-2.35, 2.21, 32.61], [-2.92, 0.95, 30.58], [-3.7, 4.21, 40.67], [-4.24, 2.88, 38.65], [-3.7, 4.21, 36.63], [-4.24, 2.88, 34.62], [-3.7, 4.2, 32.64], [-4.27, 2.92, 30.7], [-4.52, -3.13, 40.67], [-5.06, -4.46, 38.65], [-4.52, -3.13, 36.63], [-5.07, -4.46, 34.62], [-4.53, -3.12, 32.59], [-5.12, -4.52, 30.6], [-5.86, -1.12, 40.67], [-6.41, -2.46, 38.65], [-5.86, -1.12, 36.63], [-6.41, -2.46, 34.63], [-5.87, -1.13, 32.63], [-6.45, -2.45, 30.51], [-7.21, 0.88, 40.67], [-7.75, -0.46, 38.65], [-7.21, 0.88, 36.63], [-7.75, -0.46, 34.63], [-7.21, 0.89, 32.64], [-7.72, -0.41, 30.72], [-2.09, -2.46, 40.67], [-6.67, 2.21, 38.65], [-2.09, -2.46, 36.63], [-6.67, 2.22, 34.62], [-2.1, -2.46, 32.59], [-6.74, 2.12, 30.52], [-3.43, -0.46, 40.67], [-3.98, -1.79, 38.65], [-3.43, -0.46, 36.63], [-3.97, -1.79, 34.61], [-3.43, -0.46, 32.59], [-3.97, -1.84, 30.6], [-4.78, 1.54, 40.67], [-5.32, 0.21, 38.65], [-4.78, 1.54, 36.63], [-5.32, 0.21, 34.63], [-4.79, 1.54, 32.61], [-5.35, 0.12, 30.62]], "largest_force_eV_per_A": 0.069}, "notes_on_the_results": {"warnings": ["The Fermi level has reached r²SCAN's own valence band, whose carriers hold it back, so the barriers are less sure. The edges are read just behind the relaxed atoms.", "A negative barrier's size isn't reliable, since the edges were corrected after the charge had settled, and the k-mesh misses the band's extremum. It means that there is little or no barrier, and that the other is about the gap.", "The joined cell has rearranged, moving an atom of Ge in GeTe by 1.8 Å, and another search could end elsewhere.", "The crystals have begun to react or mix, and the values include that. These atoms have lost at least half of their shortest bonds to their own crystal, and are bonded to the other: 1 Ge of GeTe (from Te to Fe).", "The comparison with measurements had no search of the whole zone, and took every spin–orbit shift from r²SCAN, so it doesn't test how the edges of GeTe are found here."]}, "run_times": ["structure search with the learned potential PET-MAD and D3 (98 atoms): 156 s on 16 vCPUs (AMD EPYC).", "r²SCAN+rVV10 potentials and edges of a bulk crystal in our DFT code (2 atoms): 11 s on 16 vCPUs (AMD EPYC).", "HSE06 band edges of a bulk crystal in our DFT code (2 atoms): 11 s on 16 vCPUs (AMD EPYC).", "r²SCAN+rVV10 relaxation of a slab in our DFT code, 3 runs (44 to 98 atoms): 78 to 1,017 s each on 16 vCPUs (AMD EPYC, Intel Xeon).", "r²SCAN+rVV10 single point of a slab in our DFT code (98 atoms): 1,169 s on 60 vCPUs (Intel Xeon).", "r²SCAN+rVV10 single point of a slab in our DFT code, 2 runs (44 to 54 atoms): 61 to 116 s each on 16 vCPUs (AMD EPYC).", "HSE06 band edges of GeTe, at listed points and over the zone, in our DFT code (2 atoms): 11 s on 16 vCPUs (AMD EPYC).", "HSE06 band edges of GeTe over the zone, without and with spin–orbit coupling, each started from r²SCAN, in our DFT code (2 atoms): 110 s on 16 vCPUs (Intel Xeon)."]}